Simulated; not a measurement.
{"formula": "VNiIr2", "space_group": "R-3m", "property": "Bader charges", "method": {"name": "r²SCAN, with Bader's analysis of the density", "program": "our DFT code", "known_error": "In our tests on over 100 crystals, our DFT code's and VASP's mean charges of an element differed by 0.01 e in the median, and by about 0.3 e at most, in perchlorates, where our DFT code's match a calculation with all the electrons."}, "notes": ["A Bader charge is not an oxidation state: in a salt it's usually smaller, and in an alloy it also counts how the atoms share the space.", "Our own script averages the atoms' charges, and gives any maximum of the density on a bond between two like atoms of a non-metal or metalloid to those atoms.", "Electrons between the atoms, as in an electride, count as an atom's unless the density has a maximum there.", "The values leave out spin–orbit coupling."], "caution": "The crystal's structure or ground state is in some doubt; see the notes after the results.", "structure": {"cell": {"a": 5.357, "c": 18.909}, "sites": [["V", "3a", 0, 0, 0], ["V", "6c", 0, 0, 0.218], ["Ni", "9e", 0.5, 0, 0], ["Ir", "18h", 0.1652, 0.8348, 0.5589]], "relaxed_in": "r²SCAN", "starting_structure": "a guess, made by putting other elements into another crystal's structure, and relaxing or resizing it with learned potentials"}, "values": {"mean_charges_e": {"V": 1.35, "Ni": -0.05, "Ir": -0.65}, "mean_basin_volumes_Å3": {"V": 8.7, "Ni": 11.4, "Ir": 16.0}}, "ground_state": {"method": "r²SCAN", "program": "our DFT code", "energy_above_hull_meV_per_atom": 14, "magnetic_order": "ferromagnetic", "kind_of_order_is_decided_in_this_method": false}, "notes_on_the_results": {"notes": ["The remaining notes are on the crystal's structure and ground state.", "The magnetic order is undecided, since the lowest states are too close to rank with confidence. DFT often gives a metal weak moments that the real one lacks, so this one's may not be real."]}, "run_times": {"this_property": ["Our DFT code, r²SCAN single point with Bader charges (12 atoms, 784 k-points, spin-polarised): 73 s on 16 vCPUs (Intel Xeon)."]}}